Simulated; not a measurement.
{"property": "local vibrational modes of a defect", "host": "α-quartz SiO₂", "formula": "SiO2", "defect": "C on a site of Si", "symbol": "C_Si", "charge": "+1", "space_group_of_the_host": "P3_221", "series": ["Local modes of an atom on a site of Si in α-quartz SiO₂", "Local modes of C_Si in α-quartz SiO₂, by charge", "Local modes of C_Si(+1) across hosts"], "method": "Every value is calculated by DFT, and not measured, in the plane-wave PAW program VASP 6.6.1, and is in the meta-GGA r²SCAN unless it's under another method's name. The cell has 72 sites, on the lattice of r²SCAN in our DFT code, with one mean-value k-point, a cutoff of 500 eV and the PAW files C_GW_new, O_GW_new and Si. Its charge has a uniform background, and its forces no correction for that. Each run began with a rough one in PBEsol, from neutral atoms, whose mismatch in charge can set off a BRMIX warning there. The form and spin that it starts from were the lowest at this charge in HSE06, in a search of many sites, shapes and spins in our DFT code, on an earlier build, in which this charge is stable for some Fermi levels. That leaves out states whose carrier spreads into the host's bands. Such a search misses a lower form in about 4% of cases. r²SCAN relaxed that start, and moved the light atom (C#1) by ±0.02 Å along three axes. The other force constants began as the perfect supercell's in r²SCAN, with guessed springs for new bonds. Those that a local mode needs were then calculated, by further moves along it, until at least 95% of it lay along calculated moves. That analysis is by our own code. To compare methods, the screened hybrid HSE06 and the GGAs PBEsol and RPBE were each set to relax the defect in that cell, and to move it there along the highest of those modes, up to three (only the highest of a degenerate set), allowing for a small change in their shape. All keep that one lattice. Each method's own would change its values. There is no dispersion term, spin–orbit coupling, temperature or zero-point expansion of the lattice.", "lab_check": "For modes of heavier atoms, r²SCAN passed a check against 45 measured lines in semiconductors, with none in an oxide. It found no mode for one. Its harmonic values of the rest were 2.0% off on average and 9% at worst, and its changes between defects in one host were 8% off, with the right sign in 269 of the 270 that were over 3%. HSE06 was about 2% off, and PBEsol and RPBE 3 to 4% too low. Over both H and heavier atoms, 45 isotope shifts were 4.6% off. Most of the measured lines were read in abstracts, reviews and tables, and no mode in a gap of the host's bands was among them.", "known_error": "In 95 defects in oxides, nitrides and other crystals with wide gaps, a cell of about twice this size changed local modes by 0.5% on average and 2.6% at most, but for one that relaxed otherwise. A 2×2×2 k-mesh changed those of about 120 defects by 0.2% on average and 3% at most. Harder PAW files at 950 eV changed 115 defects' modes by 0.5% on average and 7% at most. Moving every atom changed three defects' by at most 0.2%. A mode near a band's edge can count as local in one cell and not in another, and one can be missed if it's weakly localised, above all in a gap, or if it lies mostly on a displaced neighbour. Under 1,000 cm⁻¹ HSE06's values, which come from its forces, are now and then rough. ", "definitions": "A local mode here lies outside the perfect crystal's phonon bands (over 1% above their top, or in a gap and 2.5% clear of them), and has at least 30% of its kinetic energy on the light atoms and their neighbours. The defect's other atoms may have modes of their own, which are given apart, and only where they were calculated and lie over 2% above the bands. The point group is that of the atoms within about 3 Å of the defect, to 0.05 Å. Modes that it makes degenerate are given as one, at their mean, since the cell's shape and its k-points can split them, and can lower the point group too. Wavenumbers are harmonic unless they're called anharmonic, and are for each element's commonest isotope. Whether a mode shows in infrared absorption or Raman scattering isn't calculated. A light atom's force constants and own wavenumbers are with every other atom held, along its three principal axes, and aren't lines of a spectrum. Its quartiles are those of the wavenumbers among which its kinetic energy along that axis is shared once all atoms move. Inside the host's bands these are rough, since they rest mostly on the perfect crystal's force constants, and are no sharp lines. A small v is a vacancy.", "structure_in_r²SCAN": {"shape": "One C lies 0.70 Å from a 4-fold site of Si, with 3 O at 1.27 to 1.29 Å.", "point_group": "C1", "atoms_Å": {"C#1": "0.000 0.000 0.000", "O#2": "-0.535 -0.785 -0.851", "O#3": "-0.582 1.121 0.204", "O#4": "1.040 -0.307 0.695", "O#5": "1.436 0.910 -1.823"}, "largest_force_left_eV/Å": 0.006}, "electrons_in_r²SCAN": {"net_spin_μB": 1, "moments_in_the_atoms'_spheres_μB": {"O#5": 0.75}, "least_gap_within_one_spin_at_the_k_point_eV": 1.69, "energies_of_other_net_spins_above_it_unrelaxed_eV": {"3 μB": 5.96}}, "top_of_the_host's_phonon_bands_in_r²SCAN": "1226 cm⁻¹, from the force constants of a perfect cell of 144 sites. Those lack the long-range field of the longest longitudinal optical waves, which may lie higher, or in a gap. Without that field a gap among the optical bands can also close, and a mode in it then isn't listed.", "local_modes": [{"r²SCAN_wavenumber_cm⁻¹": 1531, "degeneracy": 1, "lies": "25% above the host's phonon bands", "shares_of_its_kinetic_energy": {"C#1": 0.67, "O#2": 0.2, "O#3": 0.08}, "moves_for_a_longest_of_1": {"C#1": "0.13 0.79 0.60", "O#2": "-0.16 -0.30 -0.33", "O#3": "0.11 -0.27 -0.08", "O#4": "-0.05 -0.03 -0.06"}, "changes_of_bonds_with_those_moves": {"C#1–O#2": 1.41, "C#1–O#3": -1.03, "C#1–O#4": -0.31}, "direction_of_C#1's_move": "53° from the c axis", "isotopes_in_r²SCAN": [{"change": "¹³C in place of ¹²C at C#1", "wavenumber_cm⁻¹": 1491, "shift_cm⁻¹": -39.8}, {"change": "¹⁸O in place of ¹⁶O at O#2", "wavenumber_cm⁻¹": 1518, "shift_cm⁻¹": -13.4}], "by_method_cm⁻¹": {"r²SCAN": 1531, "HSE06": 1574, "PBEsol": 1512, "RPBE": 1475}, "methods'_range_as_%_of_their_mean": 6.4}, {"r²SCAN_wavenumber_cm⁻¹": 1499, "degeneracy": 1, "lies": "22% above the host's phonon bands", "shares_of_its_kinetic_energy": {"C#1": 0.66, "O#4": 0.14, "O#3": 0.12, "O#2": 0.04}, "moves_for_a_longest_of_1": {"C#1": "-0.79 0.46 -0.40", "O#2": "0.10 0.11 0.16", "O#3": "0.17 -0.32 -0.06", "O#4": "0.31 -0.14 0.20"}, "changes_of_bonds_with_those_moves": {"C#1–O#2": -0.53, "C#1–O#3": -1.07, "C#1–O#4": 1.36}, "direction_of_C#1's_move": "66° from the c axis", "isotopes_in_r²SCAN": [{"change": "¹³C in place of ¹²C at C#1", "wavenumber_cm⁻¹": 1461, "shift_cm⁻¹": -38.2}], "by_method_cm⁻¹": {"r²SCAN": 1499, "HSE06": 1548, "PBEsol": 1479, "RPBE": 1444}, "methods'_range_as_%_of_their_mean": 7.0}], "light_atoms_in_r²SCAN": [{"atom": "C#1", "neighbours_Å": {"O#2": 1.275, "O#3": 1.279, "O#4": 1.288}, "principal_axes": [{"axis": "-0.02 -0.85 -0.53", "force_constant_eV/Å²": 76.3, "own_wavenumber_cm⁻¹": 1315, "quartiles_cm⁻¹": [770, 1530, 1530]}, {"axis": "0.80 -0.33 0.50", "force_constant_eV/Å²": 71.7, "own_wavenumber_cm⁻¹": 1275, "quartiles_cm⁻¹": [850, 1500, 1500]}, {"axis": "-0.60 -0.42 0.68", "force_constant_eV/Å²": 18.5, "own_wavenumber_cm⁻¹": 648, "quartiles_cm⁻¹": [600, 710, 710]}]}], "bonds_by_method_Å": {"mean from C#1 to O#2, O#3 and O#4": {"r²SCAN": 1.281, "HSE06": 1.274, "PBEsol": 1.286, "RPBE": 1.294}}, "host_crystal": {"primitive_cell_Å": ["4.9192 0.0000 0.0000", "-2.4596 4.2602 0.0000", "0.0000 0.0000 5.4160"], "supercell_matrices": {"72 sites": [[-1, -2, -1], [1, 2, -1], [2, 0, -1]]}}, "run_times": ["r²SCAN relaxation, force constants and local modes, in VASP, in the small cell (72 atoms): 4,448 s on 16 vCPUs (Intel Xeon).", "HSE06 relaxation and displacements, in VASP, in the small cell, begun again by direct minimisation as density mixing had failed (72 atoms): 5,726 s on 32 vCPUs (Intel Xeon).", "PBEsol relaxation and displacements, in VASP, in the small cell (72 atoms): 690 s on 16 vCPUs (Intel Xeon).", "RPBE relaxation and displacements, in VASP, in the small cell (72 atoms): 688 s on 16 vCPUs (AMD EPYC).", "r²SCAN single point at another spin, in VASP, in the small cell (72 atoms): 260 s on 16 vCPUs (AMD EPYC)."]}